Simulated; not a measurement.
{"formula": "GdHAt2", "space_group": "P6_3/mmc", "property": "magnetic ground state among collinear orders", "method": {"name": "r²SCAN+rVV10", "program": "dft", "known_error": "On compounds whose moments are Gd's in our tests, it told rightly whether a magnet has a net moment or is an antiferromagnet in 74 of 88, and gave a net moment to 14 of the 68 antiferromagnets."}, "notes": ["The moments are spins alone, and a site's is that within a sphere whose radius is about 0.4 of its atom's shortest bond.", "The values with spin–orbit coupling rest on a further run, with no atom moved and the spins started along c. All the others leave it out.", "Nearly all the compounds of At from which the hull is built are copies of like elements' compounds, so a missing competing phase is likelier than usual.", "Spin–orbit coupling, left out unless a result names it, is strong in At. In our r²SCAN tests it raised four astatides' formation energies by 0.2 eV per At atom, lowered KAtF₄'s by as much, and narrowed the astatides' gaps by up to 0.9 eV.", "The gap in r²SCAN+rVV10 is typically 20 to 30% too narrow, by our tests.", "With spin–orbit coupling a gap in r²SCAN+rVV10 is usually too narrow, so it needn't be nearer the real one than the gap without.", "The nearest spins form triangles, whose three spins can't all be opposed. So a non-collinear order, which this search leaves out, may be lower."], "caution": "Some of these results are doubtful; see the notes after them.", "values": {"magnetic_order": "antiferromagnetic", "kind_of_order_is_decided_in_this_method": true, "net_moment_μB_per_formula_unit": 0.0, "site_moments_μB": {"Gd": [6.91, -6.91]}, "with_spin_orbit": {"sizes_of_spin_moments_μB": {"Gd": 6.88}}, "without_it_on_the_same_k_points": {"sizes_of_spin_moments_μB": {"Gd": 6.91}}, "list_of_orders": [{"order": "the ground state's order (spins opposed in 2/3 of the Gd–Gd pairs at 4.08 Å, 1/3 at 7.08 Å and all at 7.96 Å)", "energy_meV_per_magnetic_atom": -2.0}, {"order": "spins opposed in 2/3 of the Gd–Gd pairs at 4.08 Å, 1/3 at 7.08 Å and none at 7.96 Å", "energy_meV_per_magnetic_atom": -1.9}, {"order": "spins opposed in 2/3 of the Gd–Gd pairs at 4.08 Å, 2/3 at 7.08 Å and none at 7.96 Å", "energy_meV_per_magnetic_atom": -1.7}, {"order": "spins opposed in 2/3 of the Gd–Gd pairs at 4.08 Å, 2/3 at 7.08 Å and half at 7.96 Å", "energy_meV_per_magnetic_atom": -1.7}, {"order": "parallel spins", "energy_meV_per_magnetic_atom": 0}]}, "structure": {"cell": {"a": 4.085, "c": 15.925}, "sites": [["Gd", "2b", 0, 0, 0.25], ["H", "2c", "1/3", "2/3", 0.25], ["At", "4f", "1/3", "2/3", 0.6109]], "relaxed_in": "r²SCAN+rVV10", "starting_structure": "a guess, made by putting other elements into another crystal's structure, with its cell estimated from like compounds, by learned potentials and a fit to DFT's volumes"}, "ground_state": {"method": "r²SCAN+rVV10", "program": "dft", "energy_above_hull_meV_per_atom": 0}, "notes_on_the_results": {"notes": ["By their coarse meshes of k-points, the list's energies can be several meV off.", "Spins are opposed in 2/3 of the Gd–Gd pairs at 4.08 Å.", "This is the lowest state found from eight collinear starts. The list's distances and energies, per Gd, are from rougher runs with fewer k-points, on the structure relaxed from parallel spins. With the full k-points, and relaxed only where that promised a gain, this state lies 1.9 meV per Gd below parallel spins. Relaxing this order promised next to no gain, so its structure is the one to which the parallel start relaxed. The list leaves out further states, from −1.7 up.", "The ground state's band edges weren't searched for again with spin–orbit coupling, so its gap with that may be too wide."]}}